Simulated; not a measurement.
{"material": "Cmcm VB(010) on P-3m1 CaMg₂Sb₂(10-11)", "family": "metals on semiconductors and insulators", "design": {"substrate": "CaMg2Sb2", "film": "VB", "fit": 1}, "method": "One abrupt interface between two stoichiometric slabs in vacuum, at 0 K, with the film strained to the substrate. Indices are on the axes of each space group's standard setting. Each crystal was relaxed beforehand in r²SCAN+rVV10 in VASP. The learned potential PET-MAD ranked its faces and endings, and with D3 chose the arrangement, and but for magnetic metals and some other magnets set the film's thinning and inner displacements and each slab's far face, which DFT holds as they are. r²SCAN+rVV10 in our DFT code (PAW, 480 eV, dipole correction) relaxed up to 6 Å on each side of the interface, and the same atoms of each slab alone, for up to three pairs of endings. The values are those of the pair with the highest work of separation less the cost of its two cuts, which is the potential's less what the bare slabs gain in DFT. Band edges are those of the unstrained bulk crystals in HSE06, plus any spin–orbit shift from r²SCAN in VASP, lined up by the atoms' potentials in each slab's middle, and followed to the interface along any field there.", "check_against_measurements": {"summary": "The barriers were compared with published measurements on 249 pairs, whatever face was measured and with a pair's two barriers related by its measured gap, and were 0.45 eV off for electrons and 0.53 for holes (root mean square), with the largest misses on wide gaps. Their differences between two substrates under one metal beat predicting none, though for electrons only narrowly without the gaps of over 5 eV, but those between two metals on one substrate didn't: they were 0.44 eV off against 0.38, though 70% of those measured at 0.2 eV or more had the right sign. The works were compared with those of 62 pairs, mostly from liquid drops on ceramics or glass and then raised by 28% (the median by which the solid metals' calculated surface energies exceed their liquids' measured surface tensions), and were 0.76 J/m² too high on average, most of all on nitrides, SiC and diamond, and their differences were worse than predicting none (1.04 against 0.54 J/m²). The dipole is unchecked. Where two metals' barriers were calculated to differ by 0.65 eV or more, the measured difference was typically a third of that, so a ranking of metals is the calculation's, and may not hold in real contacts. The 25 electron barriers that were calculated at 0.6 eV or less, with 1.5 eV or more for holes, were 0.5 eV too low on average. About a fifth of the library was added after this comparison: most of its magnets, ordered alloys and semimetals, every crystal of over 24 atoms, and those with Pr, Nd or a noble gas. Eleven electron barriers with those metals, seven of them Cr's, were then 0.77 eV off, or 0.43 without Cr on BN, which was 2.2 eV too low. Three more were stopped unfinished.", "properties": {"electron barrier": {"bar": "missed, with an error in a change of substrate of 0.63 eV, against a bar of 0.40 and 1.31 for predicting no change", "least_change_taken_as_resolved": "0.65 eV"}, "hole barrier": {"bar": "missed, with an error in a change of substrate of 0.80 eV, against a bar of 0.40 and 1.71 for predicting no change", "least_change_taken_as_resolved": "0.8 eV"}}, "failed": {"a barrier's change between two metals on one substrate": "an error of 0.44 eV, against a bar of 0.40 and 0.38 for predicting no change", "work of separation": "an error in a change of 1.04 J/m², against a bar of 0.45 and 0.54 for predicting no change"}}, "known_limit": "Against measurements of liquid metals on crystals with a gap, this method's works of separation did worse than predicting no change. They are those of ideal, clean faces, and can be many times the measured ones, above all on diamond, SiC and nitrides.", "warnings": ["Nothing tests how far the two crystals would react in time, or whether this interface could be grown. Other faces, endings or oxygen contents can give very different values."], "caution": "Some of these results are doubtful; see the notes after them.", "substrate": {"formula": "CaMg2Sb2", "space_group": "P-3m1", "lattice_lengths_A": [4.652, 4.652, 7.538], "face": "(10-11)", "cells_in_the_ending": 1, "outer_planes_before_relaxing": "Mg, Sb at 0.7 Å, Ca at 1.1 Å, Sb at 1.4 Å", "on_the_relaxed_bare_face": "each element's outermost atom lies at a depth of 0.0 Å for Mg, 0.3 Å for Sb and 0.9 Å for Ca", "hse06_gap_eV": 1.17, "r2scan_rvv10_gap_without_spin_orbit_coupling_eV": 1.15, "spin_orbit_coupling_included": true, "bare_ionisation_energy_eV": 3.86, "bare_electron_affinity_eV": 2.68}, "film": {"formula": "VB", "space_group": "Cmcm", "lattice_lengths_A": [3.031, 7.999, 2.955], "face": "(010)", "cells_in_the_ending": 1, "outer_planes_before_relaxing": "V, B at 0.7 Å, B at 1.7 Å, V at 2.4 Å", "on_the_relaxed_bare_face": "each element's outermost atom lies at a depth of 0.0 Å for V and 0.6 Å for B", "note": "The lattice lengths are the unstrained crystal's, and the bare levels the strained film's.", "bare_work_function_eV": 4.05}, "fit": "9 cells of VB(010) on 2 of CaMg₂Sb₂(10-11), with [001] along [2-1-1-3], in 79.5 Å² and 178 atoms; the film is strained by +2.2% and −3.5% in the plane and +0.4% along its normal", "values": {"electron_barrier_eV": 0.36, "hole_barrier_eV": 0.82, "work_of_separation_J_per_m2": 2.05, "shortest_distance_across_A": 2.5, "interface_dipole_eV": 1.0}, "standard_errors": {}, "definitions": {"electron_barrier_eV": "The substrate's conduction edge less the Fermi level.", "hole_barrier_eV": "The Fermi level less the substrate's valence edge.", "work_of_separation_J_per_m2": "The energy to part the interface into two relaxed slabs, with the film still strained.", "shortest_distance_across_A": "The shortest distance between an atom of the substrate and one of the film.", "interface_dipole_eV": "How far joining raises the film's levels against the substrate's, from where a common vacuum level puts them."}, "search": ["the learned potential PET-MAD, with D3's dispersion, relaxed 32 placings of 2 pairs of endings, and has a work of separation of 2.32 J/m² for this one", "CaMg₂Sb₂ ends, before relaxing and in one cell of its face, in Mg, Sb at 0.7 Å, Ca at 1.1 Å, Sb at 1.4 Å", "VB ends, before relaxing and in one cell of its face, in V, B at 0.7 Å, B at 1.7 Å, V at 2.4 Å"], "other_endings": ["in the same DFT with VB ending in B, V at 0.7 Å, V at 2.3 Å, B at 3.0 Å, which ranks 1.39 J/m² behind: electron barrier 0.32 eV, hole barrier 0.85 eV, dipole +2.36 eV and work of separation 1.01 J/m², with a bare work function of 5.37 eV for VB and B–Mg nearest across (its joined cell's furthest atom, of Mg, moved 0.64 Å)"], "bonding": "shortest distance across 2.50 Å (B–Mg, the film's atom first); contacts within 1.17 times their covalent radii and 0.7 Å of both atoms' shortest: B–Mg 3.8 per nm² at 2.50–2.61 Å, V–Sb 20.1 per nm² at 2.69–2.99 Å, V–Mg 15.1 per nm² at 2.74–2.96 Å, V–Ca 5.0 per nm² at 3.27–3.39 Å", "structure": {"cell_A": [[2.326, 8.547, 0.0], [-9.304, 0.0, 0.0], [0.0, 0.0, 48.0]], "symbols": "Mg Sb Ca Sb Mg Mg Sb Ca Sb Mg Mg Sb Ca Sb Mg Mg Sb Ca Sb Mg Mg Sb Ca Sb Mg Mg Sb Ca Sb Mg Mg Sb Ca Sb Mg Mg Sb Ca Sb Mg Mg Sb Ca Sb Mg Mg Sb Ca Sb Mg Mg Sb Ca Sb Mg Mg Sb Ca Sb Mg Mg Sb Ca Sb Mg Mg Sb Ca Sb Mg V B B V V B B V V B B V V B B V V B B V V B B V V B B V V B B V V B B V V B B V V B B V V B B V V B B V V B B V V B B V V B B V V B B V V B B V V B B V V B B V V B B V V B B V V B B V V B B V V B B V V B B V V B B V", "substrate_atoms": 70, "positions_from_the_learned_potential_A": [[-4.65, 2.03, 6.66], [-2.33, 3.49, 7.03], [-4.65, 5.76, 7.5], [-2.33, 7.97, 7.6], [-2.33, 0.82, 8.47], [-2.32, 3.86, 9.87], [-4.65, 5.33, 10.64], [-2.33, 7.62, 10.91], [-2.33, 1.32, 11.25], [-4.65, 2.77, 12.0], [-4.65, 5.78, 13.44], [-2.33, 7.23, 14.18], [-2.33, 0.95, 14.5], [-4.65, 3.22, 14.81], [-2.33, 4.67, 15.55], [-2.33, 7.68, 16.99], [-2.33, 0.58, 17.74], [-4.65, 2.85, 18.05], [-2.33, 5.12, 18.36], [-4.65, 6.57, 19.11], [-2.33, 1.03, 20.54], [-4.65, 2.48, 21.29], [-2.33, 4.75, 21.6], [-4.65, 7.02, 21.91], [-2.33, 8.47, 22.66], [-4.65, 2.93, 24.1], [-2.31, 4.36, 24.68], [-4.58, 6.59, 24.96], [-4.74, 0.36, 25.43], [-2.37, 1.62, 26.33], [-2.3, 4.42, 27.33], [-3.67, 6.02, 29.14], [-4.98, 0.21, 28.47], [0.17, 8.04, 29.13], [-4.16, 3.12, 29.22], [-0.0, 2.03, 6.66], [-6.98, 3.49, 7.03], [-0.0, 5.76, 7.5], [-6.98, 7.97, 7.6], [-6.98, 0.82, 8.47], [-6.98, 3.86, 9.87], [-0.0, 5.33, 10.64], [-6.98, 7.62, 10.91], [-6.98, 1.32, 11.25], [0.0, 2.77, 12.0], [-0.0, 5.78, 13.44], [-6.98, 7.23, 14.18], [-6.98, 0.95, 14.5], [-0.0, 3.22, 14.81], [-6.98, 4.67, 15.55], [-6.98, 7.68, 16.99], [-6.98, 0.58, 17.74], [-0.0, 2.85, 18.05], [-6.98, 5.12, 18.36], [0.0, 6.57, 19.11], [-6.98, 1.03, 20.54], [0.0, 2.48, 21.29], [-6.98, 4.75, 21.6], [-0.0, 7.02, 21.91], [-6.98, 8.47, 22.66], [-0.0, 2.93, 24.1], [-6.96, 4.41, 25.26], [-0.03, 6.63, 25.12], [-0.02, 0.26, 25.44], [-7.13, 1.8, 26.29], [-6.9, 3.98, 29.16], [-0.27, 4.89, 29.09], [-6.47, 7.02, 28.18], [-7.78, 1.26, 29.15], [-1.35, 2.21, 29.16], [-1.21, 8.35, 41.34], [-4.57, 1.71, 40.75], [-4.96, 0.28, 39.76], [-5.99, 2.18, 39.06], [-4.96, 0.29, 37.43], [-3.15, 1.23, 36.75], [-1.21, 8.36, 35.75], [-4.57, 1.71, 35.06], [-1.22, 8.35, 33.42], [-4.57, 1.71, 32.72], [-4.96, 0.27, 31.72], [-6.0, 2.16, 31.08], [-6.38, 0.76, 41.34], [-7.41, 2.66, 40.75], [-7.8, 1.23, 39.76], [0.47, 3.13, 39.06], [-7.8, 1.23, 37.43], [-5.99, 2.18, 36.75], [-6.38, 0.76, 35.75], [-7.41, 2.66, 35.07], [-6.37, 0.75, 33.43], [-7.41, 2.66, 32.75], [-7.81, 1.23, 31.86], [0.48, 3.1, 31.1], [0.08, 1.71, 41.34], [-0.95, 3.6, 40.75], [-1.34, 2.18, 39.76], [-2.37, 4.08, 39.06], [-1.34, 2.18, 37.43], [0.47, 3.13, 36.75], [0.08, 1.71, 35.75], [-0.95, 3.61, 35.07], [0.07, 1.71, 33.44], [-0.95, 3.6, 32.73], [-1.35, 2.19, 31.73], [-2.34, 4.16, 31.05], [-1.99, 5.51, 41.34], [-3.02, 7.4, 40.75], [-3.41, 5.98, 39.76], [-4.44, 7.88, 39.06], [-3.41, 5.98, 37.43], [-1.6, 6.93, 36.75], [-1.99, 5.51, 35.75], [-3.02, 7.41, 35.07], [-1.99, 5.51, 33.44], [-3.01, 7.41, 32.71], [-3.41, 5.99, 31.83], [-4.47, 7.9, 31.06], [-4.83, 6.45, 41.34], [-5.86, 8.35, 40.75], [-6.25, 6.93, 39.76], [-0.31, 0.28, 39.06], [-6.25, 6.93, 37.43], [-4.44, 7.88, 36.75], [-4.83, 6.46, 35.75], [-5.86, 8.36, 35.07], [-4.83, 6.46, 33.43], [-5.87, 8.35, 32.75], [-6.26, 6.93, 31.75], [-0.31, 0.28, 31.08], [1.63, 7.4, 41.34], [-1.73, 0.76, 40.75], [0.21, 7.88, 39.76], [-3.15, 1.23, 39.06], [0.21, 7.88, 37.43], [-0.31, 0.28, 36.75], [1.63, 7.41, 35.75], [-1.73, 0.76, 35.07], [1.63, 7.4, 33.44], [-1.72, 0.77, 32.73], [0.21, 7.88, 31.83], [-3.16, 1.22, 31.09], [-2.76, 2.66, 41.34], [-3.8, 4.55, 40.75], [-4.18, 3.13, 39.76], [-5.22, 5.03, 39.06], [-4.18, 3.13, 37.43], [-2.38, 4.08, 36.75], [-2.76, 2.66, 35.75], [-3.8, 4.56, 35.07], [-2.76, 2.66, 33.42], [-3.79, 4.55, 32.72], [-4.17, 3.14, 31.73], [-5.23, 5.05, 31.09], [-5.6, 3.61, 41.34], [-6.64, 5.5, 40.75], [-7.03, 4.08, 39.76], [1.24, 5.98, 39.06], [-7.03, 4.08, 37.43], [-5.22, 5.03, 36.75], [-5.61, 3.61, 35.75], [-6.64, 5.51, 35.07], [-5.6, 3.61, 33.42], [-6.65, 5.51, 32.73], [-7.03, 4.08, 31.75], [1.24, 6.01, 31.05], [0.86, 4.56, 41.34], [-0.18, 6.45, 40.75], [-0.57, 5.03, 39.76], [-1.6, 6.93, 39.06], [-0.57, 5.03, 37.43], [1.24, 5.98, 36.75], [0.86, 4.56, 35.75], [-0.18, 6.46, 35.07], [0.86, 4.55, 33.44], [-0.18, 6.46, 32.74], [-0.54, 5.03, 31.84], [-1.58, 6.86, 31.02]], "relaxed_positions_A": [[-4.65, 2.03, 6.66], [-2.33, 3.49, 7.03], [-4.65, 5.76, 7.5], [-2.33, 7.97, 7.6], [-2.33, 0.82, 8.47], [-2.32, 3.86, 9.87], [-4.65, 5.33, 10.64], [-2.33, 7.62, 10.91], [-2.33, 1.32, 11.25], [-4.65, 2.77, 12.0], [-4.65, 5.78, 13.44], [-2.33, 7.23, 14.18], [-2.33, 0.95, 14.5], [-4.65, 3.22, 14.81], [-2.33, 4.67, 15.55], [-2.33, 7.68, 16.99], [-2.33, 0.58, 17.74], [-4.65, 2.85, 18.05], [-2.33, 5.12, 18.36], [-4.65, 6.57, 19.11], [-2.33, 1.03, 20.54], [-4.65, 2.48, 21.29], [-2.33, 4.75, 21.6], [-4.65, 7.02, 21.91], [-2.33, 8.47, 22.66], [-4.65, 2.93, 24.1], [-2.31, 4.39, 24.64], [-4.6, 6.6, 24.97], [-4.73, 0.35, 25.43], [-2.36, 1.65, 26.32], [-2.27, 4.46, 27.32], [-3.65, 6.04, 29.19], [-4.95, 0.25, 28.53], [0.19, 8.05, 29.23], [-4.14, 3.14, 29.29], [-0.0, 2.03, 6.66], [-6.98, 3.49, 7.03], [-0.0, 5.76, 7.5], [-6.98, 7.97, 7.6], [-6.98, 0.82, 8.47], [-6.98, 3.86, 9.87], [-0.0, 5.33, 10.64], [-6.98, 7.62, 10.91], [-6.98, 1.32, 11.25], [0.0, 2.77, 12.0], [0.0, 5.78, 13.44], [-6.98, 7.23, 14.18], [-6.98, 0.95, 14.5], [0.0, 3.22, 14.81], [-6.98, 4.67, 15.55], [-6.98, 7.68, 16.99], [-6.98, 0.58, 17.74], [0.0, 2.85, 18.05], [-6.98, 5.12, 18.36], [0.0, 6.57, 19.11], [-6.98, 1.03, 20.54], [0.0, 2.48, 21.29], [-6.98, 4.75, 21.6], [0.0, 7.02, 21.91], [-6.98, 8.47, 22.66], [0.0, 2.93, 24.1], [-6.97, 4.4, 25.17], [-0.02, 6.63, 25.1], [-0.02, 0.26, 25.42], [-7.13, 1.8, 26.32], [-6.9, 4.03, 29.22], [-0.32, 4.88, 29.2], [-6.45, 7.07, 28.24], [-7.76, 1.28, 29.23], [-1.38, 2.22, 29.2], [-1.2, 8.36, 41.41], [-4.56, 1.71, 40.83], [-4.95, 0.29, 39.83], [-5.98, 2.19, 39.13], [-4.95, 0.29, 37.5], [-3.14, 1.24, 36.82], [-1.2, 8.37, 35.82], [-4.56, 1.72, 35.13], [-1.21, 8.37, 33.48], [-4.57, 1.72, 32.78], [-4.95, 0.28, 31.78], [-5.99, 2.17, 31.13], [-6.37, 0.77, 41.41], [-7.4, 2.66, 40.83], [-7.79, 1.24, 39.83], [0.48, 3.14, 39.13], [-7.79, 1.24, 37.5], [-5.98, 2.19, 36.82], [-6.37, 0.77, 35.82], [-7.4, 2.67, 35.14], [-6.36, 0.76, 33.5], [-7.39, 2.67, 32.8], [-7.79, 1.24, 31.9], [0.49, 3.1, 31.15], [0.09, 1.72, 41.41], [-0.94, 3.61, 40.83], [-1.33, 2.19, 39.83], [-2.36, 4.09, 39.13], [-1.33, 2.19, 37.5], [0.48, 3.14, 36.82], [0.09, 1.72, 35.82], [-0.94, 3.62, 35.14], [0.08, 1.72, 33.5], [-0.94, 3.61, 32.8], [-1.34, 2.2, 31.81], [-2.34, 4.18, 31.12], [-1.98, 5.51, 41.41], [-3.01, 7.41, 40.83], [-3.4, 5.99, 39.83], [-4.43, 7.89, 39.13], [-3.4, 5.99, 37.5], [-1.59, 6.94, 36.82], [-1.98, 5.52, 35.82], [-3.01, 7.42, 35.14], [-1.98, 5.52, 33.5], [-3.01, 7.42, 32.76], [-3.41, 6.0, 31.88], [-4.46, 7.91, 31.09], [-4.82, 6.46, 41.41], [-5.85, 8.36, 40.83], [-6.24, 6.94, 39.83], [-0.3, 0.29, 39.13], [-6.24, 6.94, 37.5], [-4.43, 7.89, 36.82], [-4.82, 6.47, 35.82], [-5.85, 8.36, 35.14], [-4.83, 6.47, 33.49], [-5.85, 8.36, 32.8], [-6.25, 6.95, 31.8], [-0.29, 0.3, 31.14], [1.64, 7.41, 41.41], [-1.72, 0.77, 40.83], [0.22, 7.89, 39.83], [-3.14, 1.24, 39.13], [0.22, 7.89, 37.5], [-0.3, 0.29, 36.82], [1.64, 7.42, 35.82], [-1.72, 0.77, 35.13], [1.64, 7.41, 33.49], [-1.72, 0.77, 32.79], [0.22, 7.88, 31.88], [-3.14, 1.23, 31.15], [-2.75, 2.67, 41.41], [-3.79, 4.56, 40.83], [-4.17, 3.14, 39.83], [-5.21, 5.04, 39.13], [-4.17, 3.14, 37.5], [-2.37, 4.09, 36.82], [-2.75, 2.67, 35.82], [-3.79, 4.57, 35.13], [-2.76, 2.67, 33.47], [-3.79, 4.57, 32.78], [-4.17, 3.15, 31.78], [-5.23, 5.08, 31.13], [-5.59, 3.62, 41.41], [-6.63, 5.51, 40.83], [-7.02, 4.09, 39.83], [1.25, 5.99, 39.13], [-7.02, 4.09, 37.5], [-5.21, 5.04, 36.82], [-5.6, 3.62, 35.82], [-6.63, 5.52, 35.14], [-5.59, 3.62, 33.48], [-6.64, 5.52, 32.78], [-7.02, 4.09, 31.81], [1.25, 6.01, 31.09], [0.87, 4.56, 41.41], [-0.17, 6.46, 40.83], [-0.56, 5.04, 39.83], [-1.59, 6.94, 39.13], [-0.56, 5.04, 37.5], [1.25, 5.99, 36.82], [0.86, 4.57, 35.82], [-0.17, 6.47, 35.14], [0.87, 4.56, 33.5], [-0.17, 6.46, 32.8], [-0.53, 5.03, 31.9], [-1.57, 6.84, 31.05]], "largest_force_eV_per_A": 0.021}, "notes_on_the_results": {"warnings": ["The joined cell has rearranged, moving an atom of Sb in CaMg₂Sb₂ by 2.8 Å, and another search could end elsewhere.", "The crystals have begun to react or mix, and the values include that. These atoms have lost at least half of their shortest bonds to their own crystal, and are bonded to the other: 2 Mg of CaMg₂Sb₂ (from Sb to B)."]}, "run_times": ["structure search with the learned potential PET-MAD and D3 (178 atoms): 407 s on 16 vCPUs (AMD EPYC).", "r²SCAN+rVV10 potentials and edges of a bulk crystal in our DFT code (5 atoms): 6 s on 16 vCPUs (Intel Xeon).", "HSE06 band edges of a bulk crystal in our DFT code (5 atoms): 7 s on 16 vCPUs (AMD EPYC).", "r²SCAN+rVV10 relaxation of a slab in our DFT code, 5 runs (70 to 178 atoms): 40 to 406 s each on 16 vCPUs (AMD EPYC, Intel Xeon).", "r²SCAN+rVV10 single point of a slab in our DFT code, 5 runs (70 to 178 atoms): 29 to 540 s each on 16 vCPUs (AMD EPYC)."]}